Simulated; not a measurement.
{"material": "Fm-3m MgO(100) on P4/nmm SnO(001)", "family": "junctions of semiconductors and insulators", "design": {"substrate": "SnO", "film": "MgO", "fit": 1}, "method": "One abrupt interface between two stoichiometric slabs in vacuum, at 0 K, with the film strained to the substrate. Indices are on the axes of each space group's standard setting. Each crystal was relaxed beforehand in r²SCAN+rVV10 in VASP. The learned potential PET-MAD ranked its faces and endings, and with D3 chose the arrangement, and but for magnetic metals and some other magnets set the film's thinning and inner displacements and each slab's far face, which DFT holds as they are. r²SCAN+rVV10 in our DFT code (PAW, 480 eV, dipole correction) relaxed up to 6 Å on each side of the interface, and the same atoms of each slab alone, for up to three pairs of endings. The values are those of the pair with the highest work of separation less the cost of its two cuts, which is the potential's less what the bare slabs gain in DFT. Band edges are those of the unstrained bulk crystals in HSE06, plus any spin–orbit shift from r²SCAN in VASP, lined up by the atoms' potentials in each slab's middle, and followed to the interface along any field there.", "check_against_measurements": {"summary": "The valence offsets were compared with published measurements on 103 pairs, whatever face was measured, and the conduction offsets on 40, many of them derived from measured gaps. They were 0.91 and 0.93 eV off (root mean square). Half of the valence offsets were within 0.38 eV, but 19 missed by over 1 eV, and the worst by 3.9 eV. Sorted afterwards, those with a face that is said to be made neutral by a partly filled plane, or with a warning of a field, did no better than predicting no change, and those with a gap of over 6 eV were about 1.2 eV off. The work and the dipole are unchecked. About a fifth of the library was added after this comparison: most of its magnets, ordered alloys and semimetals, every crystal of over 24 atoms, and those with Pr, Nd or a noble gas.", "properties": {"valence offset": {"bar": "missed, with a mean error in a change of 0.92 eV, against a bar of 0.35 and 1.76 for predicting no change", "least_change_taken_as_resolved": "0.95 eV"}, "conduction offset": {"bar": "missed, with a mean error in a change of 0.70 eV, against a bar of 0.35 and 1.42 for predicting no change", "least_change_taken_as_resolved": "0.95 eV"}}}, "known_limit": "Our DFT code often warns that a k-mesh, which is shifted off Γ, lacks the crystal's symmetry. For 107 bulk crystals with that warning, the HSE06 gaps were within 0.1 eV of VASP's. Its effect on the slabs is untested.", "warnings": ["Nothing tests how far the two crystals would react in time, or whether this interface could be grown. Other faces, endings or oxygen contents can give very different values."], "caution": "Some of these results are doubtful; see the notes after them.", "substrate": {"formula": "SnO", "space_group": "P4/nmm", "lattice_lengths_A": [3.797, 3.797, 4.771], "face": "(001)", "cells_in_the_ending": 1, "outer_planes_before_relaxing": "Sn, O₂ at 1.2 Å, Sn at 2.3 Å", "on_the_relaxed_bare_face": "each element's outermost atom lies at a depth of 0.0 Å for Sn and 1.2 Å for O", "hse06_gap_eV": 0.24, "r2scan_rvv10_gap_without_spin_orbit_coupling_eV": -0.01, "spin_orbit_coupling_included": true, "bare_ionisation_energy_eV": 4.37, "bare_electron_affinity_eV": 4.12}, "film": {"formula": "MgO", "space_group": "Fm-3m", "lattice_lengths_A": [4.185, 4.185, 4.185], "face": "(100)", "cells_in_the_ending": 1, "outer_planes_before_relaxing": "MgO, MgO at 2.1 Å", "on_the_relaxed_bare_face": "each element's outermost atom lies at a depth of 0.0 Å for O and 0.0 Å for Mg", "note": "The lattice lengths are the unstrained crystal's, and the bare levels the strained film's.", "hse06_gap_eV": 6.69, "r2scan_rvv10_gap_without_spin_orbit_coupling_eV": 5.78, "spin_orbit_coupling_included": false, "bare_ionisation_energy_eV": 6.35, "bare_electron_affinity_eV": -0.34}, "fit": "8 cells of MgO(100) on 5 of SnO(001), with [010] along [120], in 72.1 Å² and 244 atoms; the film is strained by +1.5% and +1.5% in the plane and −0.6% along its normal", "values": {"valence_offset_eV": -2.32, "conduction_offset_eV": 4.13, "work_of_separation_J_per_m2": 0.29, "shortest_distance_across_A": 3.53, "interface_dipole_eV": -0.33, "alignment": "straddling (type I), with the lower conduction edge in SnO and the higher valence edge in SnO"}, "standard_errors": {}, "definitions": {"valence_offset_eV": "The film's valence edge less the substrate's.", "conduction_offset_eV": "The film's conduction edge less the substrate's.", "work_of_separation_J_per_m2": "The energy to part the interface into two relaxed slabs, with the film still strained.", "shortest_distance_across_A": "The shortest distance between an atom of the substrate and one of the film.", "interface_dipole_eV": "How far joining raises the film's levels against the substrate's, from where a common vacuum level puts them."}, "search": ["the learned potential PET-MAD, with D3's dispersion, relaxed 32 placings, and has a work of separation of 0.43 J/m² for this one", "SnO ends, before relaxing and in one cell of its face, in Sn, O₂ at 1.2 Å, Sn at 2.3 Å", "MgO ends, before relaxing and in one cell of its face, in MgO, MgO at 2.1 Å"], "other_endings": [], "bonding": "shortest distance across 3.53 Å (Mg–Sn, the film's atom first); contacts within 1.17 times their covalent radii and 0.7 Å of both atoms' shortest: none", "structure": {"cell_A": [[3.797, 7.594, 0.0], [-7.594, 3.797, 0.0], [0.0, 0.0, 56.0]], "symbols": "Sn O O Sn Sn O O Sn Sn O O Sn Sn O O Sn Sn O O Sn Sn O O Sn Sn O O Sn Sn O O Sn Sn O O Sn Sn O O Sn Sn O O Sn Sn O O Sn Sn O O Sn Sn O O Sn Sn O O Sn Sn O O Sn Sn O O Sn Sn O O Sn Sn O O Sn Sn O O Sn Sn O O Sn Sn O O Sn Sn O O Sn Sn O O Sn Sn O O Sn Mg O Mg O Mg O Mg O Mg O Mg O Mg O Mg O Mg O Mg O Mg O Mg O Mg O Mg O Mg O Mg O Mg O Mg O Mg O Mg O Mg O Mg O Mg O Mg O Mg O Mg O Mg O Mg O Mg O Mg O Mg O Mg O Mg O Mg O Mg O Mg O Mg O Mg O Mg O Mg O Mg O Mg O Mg O Mg O Mg O Mg O Mg O Mg O Mg O Mg O Mg O Mg O Mg O Mg O Mg O Mg O Mg O Mg O Mg O Mg O Mg O Mg O Mg O Mg O Mg O Mg O Mg O Mg O Mg O Mg O Mg O Mg O", "substrate_atoms": 100, "positions_from_the_learned_potential_A": [[-3.8, 5.7, 7.14], [-3.8, 3.8, 8.3], [-1.9, 5.7, 8.3], [-1.9, 3.8, 9.45], [-3.8, 5.7, 12.05], [-3.8, 3.8, 13.2], [-1.9, 5.7, 13.2], [-1.9, 3.8, 14.35], [-3.8, 5.7, 16.82], [-3.8, 3.8, 17.97], [-1.9, 5.7, 17.97], [-1.9, 3.8, 19.12], [-3.8, 5.7, 21.59], [-3.8, 3.8, 22.74], [-1.9, 5.7, 22.74], [-1.9, 3.8, 23.89], [-3.79, 5.69, 26.47], [-3.79, 3.8, 27.66], [-1.9, 5.71, 27.64], [-1.88, 3.83, 28.79], [-3.8, 9.5, 7.14], [-3.8, 7.6, 8.3], [-1.9, 9.5, 8.3], [-1.9, 7.6, 9.45], [-3.8, 9.49, 12.05], [-3.8, 7.59, 13.2], [-1.9, 9.49, 13.2], [-1.9, 7.59, 14.35], [-3.8, 9.49, 16.82], [-3.8, 7.59, 17.97], [-1.9, 9.49, 17.97], [-1.9, 7.59, 19.12], [-3.8, 9.49, 21.59], [-3.8, 7.59, 22.74], [-1.9, 9.49, 22.74], [-1.9, 7.59, 23.89], [-3.79, 9.5, 26.47], [-3.8, 7.59, 27.63], [-1.89, 9.5, 27.65], [-1.91, 7.6, 28.78], [-0.0, 1.9, 7.14], [-0.01, 0.0, 8.3], [-5.7, 5.7, 8.3], [-5.7, 3.8, 9.45], [-0.0, 1.9, 12.05], [0.0, 0.0, 13.2], [-5.7, 5.7, 13.2], [-5.7, 3.8, 14.35], [-0.0, 1.9, 16.82], [0.0, 0.0, 17.97], [-5.7, 5.7, 17.97], [-5.7, 3.8, 19.12], [-0.0, 1.9, 21.59], [0.0, 0.0, 22.74], [-5.7, 5.7, 22.74], [-5.7, 3.8, 23.89], [-0.01, 1.9, 26.5], [3.79, 7.59, 27.66], [-5.69, 5.69, 27.65], [-5.69, 3.8, 28.79], [-0.0, 5.7, 7.14], [-0.01, 3.8, 8.3], [1.89, 5.7, 8.3], [1.89, 3.8, 9.45], [-0.0, 5.7, 12.05], [-0.0, 3.8, 13.2], [1.9, 5.7, 13.2], [1.9, 3.8, 14.35], [-0.0, 5.7, 16.82], [-0.0, 3.8, 17.97], [1.9, 5.7, 17.97], [1.9, 3.8, 19.12], [-0.0, 5.7, 21.59], [-0.0, 3.8, 22.74], [1.9, 5.7, 22.74], [1.9, 3.8, 23.89], [0.0, 5.69, 26.48], [0.01, 3.8, 27.67], [1.9, 5.68, 27.64], [-5.67, 7.58, 28.78], [-3.8, 1.9, 7.14], [-0.01, 7.6, 8.3], [-1.9, 1.9, 8.3], [1.89, 7.6, 9.45], [-0.0, 9.49, 12.05], [-0.0, 7.59, 13.2], [-1.9, 1.9, 13.2], [1.9, 7.59, 14.35], [-0.0, 9.49, 16.82], [-0.0, 7.59, 17.97], [-1.9, 1.9, 17.97], [1.9, 7.59, 19.12], [-0.0, 9.49, 21.59], [-0.0, 7.59, 22.74], [-1.9, 1.9, 22.74], [1.9, 7.59, 23.89], [-3.78, 1.9, 26.5], [-0.01, 7.59, 27.67], [-1.9, 1.9, 27.7], [1.89, 7.56, 28.8], [-5.21, 7.16, 48.84], [-3.31, 6.21, 48.86], [-3.31, 6.21, 46.77], [-5.21, 7.16, 46.75], [-1.42, 5.26, 44.69], [-3.31, 6.21, 44.67], [-3.31, 6.21, 42.6], [-2.36, 8.11, 42.6], [-5.21, 7.16, 40.52], [-3.31, 6.21, 40.52], [-3.31, 6.21, 38.44], [-4.26, 4.31, 38.44], [-5.21, 7.16, 36.35], [-3.31, 6.21, 36.38], [-3.32, 6.21, 34.26], [-5.21, 7.16, 34.29], [-5.22, 7.16, 32.15], [-3.32, 6.2, 32.19], [-3.31, 10.96, 48.84], [-1.42, 10.01, 48.86], [-1.42, 10.01, 46.77], [-3.31, 10.96, 46.75], [0.48, 9.06, 44.69], [-1.42, 10.01, 44.67], [-1.41, 10.01, 42.6], [-4.26, 4.31, 42.6], [-3.31, 10.96, 40.52], [-1.41, 10.01, 40.52], [-1.41, 10.01, 38.44], [-2.36, 8.11, 38.44], [-3.31, 10.95, 36.35], [-1.41, 10.01, 36.38], [-1.42, 10.0, 34.28], [-3.31, 10.95, 34.31], [-3.31, 10.96, 32.2], [-1.41, 10.0, 32.21], [-4.26, 4.31, 48.84], [-2.36, 3.36, 48.86], [-2.36, 3.36, 46.77], [-4.26, 4.31, 46.75], [-0.47, 2.41, 44.69], [-2.36, 3.36, 44.67], [-2.36, 3.36, 42.6], [-1.41, 5.26, 42.6], [-4.26, 4.31, 40.52], [-2.36, 3.36, 40.52], [-2.36, 3.36, 38.44], [0.49, 9.06, 38.44], [-4.26, 4.31, 36.35], [-2.36, 3.36, 36.38], [-2.37, 3.36, 34.29], [-4.27, 4.31, 34.31], [-4.27, 4.3, 32.2], [-2.37, 3.35, 32.24], [-1.42, 5.26, 48.84], [0.48, 4.31, 48.86], [0.48, 4.31, 46.77], [-1.42, 5.26, 46.75], [-5.21, 7.16, 44.69], [0.48, 4.31, 44.67], [0.49, 4.31, 42.6], [1.44, 6.21, 42.6], [-1.41, 5.26, 40.52], [0.49, 4.31, 40.52], [0.49, 4.31, 38.44], [-0.46, 2.41, 38.44], [-1.42, 5.26, 36.35], [0.49, 4.31, 36.38], [0.49, 4.31, 34.27], [-1.42, 5.26, 34.3], [-1.42, 5.24, 32.19], [0.47, 4.31, 32.2], [-2.37, 8.11, 48.84], [-0.47, 7.16, 48.86], [-0.47, 7.16, 46.77], [-2.37, 8.11, 46.75], [1.43, 6.21, 44.69], [-0.47, 7.16, 44.67], [-0.46, 7.16, 42.6], [0.49, 9.06, 42.6], [-2.36, 8.11, 40.52], [-0.46, 7.16, 40.52], [-0.46, 7.16, 38.44], [-1.41, 5.26, 38.44], [-2.37, 8.11, 36.35], [-0.47, 7.16, 36.38], [-0.47, 7.15, 34.27], [-2.37, 8.1, 34.29], [-2.36, 8.1, 32.15], [-0.45, 7.15, 32.21], [0.48, 9.06, 48.84], [2.38, 8.11, 48.86], [2.38, 8.11, 46.77], [0.48, 9.06, 46.75], [-3.31, 10.96, 44.69], [2.38, 8.11, 44.67], [2.38, 8.11, 42.6], [-0.46, 2.41, 42.6], [0.49, 9.06, 40.52], [2.38, 8.11, 40.52], [2.38, 8.11, 38.44], [1.44, 6.21, 38.44], [0.48, 9.05, 36.36], [2.38, 8.11, 36.38], [2.39, 8.11, 34.29], [0.48, 9.05, 34.32], [0.49, 9.05, 32.23], [2.39, 8.12, 32.24], [-0.47, 2.41, 48.84], [-6.16, 5.26, 48.86], [-6.16, 5.26, 46.77], [-0.47, 2.41, 46.75], [-4.26, 4.31, 44.69], [-6.16, 5.26, 44.67], [-6.16, 5.26, 42.6], [-5.21, 7.16, 42.6], [-0.46, 2.41, 40.52], [-6.16, 5.26, 40.52], [-6.16, 5.26, 38.44], [-3.31, 10.96, 38.44], [-0.46, 2.41, 36.36], [-6.16, 5.26, 36.38], [-6.16, 5.26, 34.27], [-0.46, 2.42, 34.32], [-0.47, 2.41, 32.23], [-6.17, 5.26, 32.21], [1.43, 6.21, 48.84], [-4.26, 9.06, 48.86], [-4.26, 9.06, 46.77], [1.43, 6.21, 46.75], [-2.37, 8.11, 44.69], [-4.26, 9.06, 44.67], [-4.26, 9.06, 42.6], [-3.31, 10.96, 42.6], [1.44, 6.21, 40.52], [-4.26, 9.06, 40.52], [-4.26, 9.06, 38.44], [-5.21, 7.16, 38.44], [1.43, 6.21, 36.35], [-4.26, 9.06, 36.38], [-4.26, 9.05, 34.26], [1.44, 6.21, 34.3], [1.44, 6.22, 32.19], [-4.26, 9.07, 32.19]], "relaxed_positions_A": [[-3.8, 5.7, 7.14], [-3.8, 3.8, 8.3], [-1.9, 5.7, 8.3], [-1.9, 3.8, 9.45], [-3.8, 5.7, 12.05], [-3.8, 3.8, 13.2], [-1.9, 5.7, 13.2], [-1.9, 3.8, 14.35], [-3.8, 5.7, 16.82], [-3.8, 3.8, 17.97], [-1.9, 5.7, 17.97], [-1.9, 3.8, 19.12], [-3.8, 5.7, 21.59], [-3.8, 3.8, 22.74], [-1.9, 5.7, 22.74], [-1.9, 3.8, 23.89], [-3.79, 5.69, 26.4], [-3.79, 3.8, 27.57], [-1.89, 5.71, 27.55], [-1.89, 3.81, 28.72], [-3.8, 9.5, 7.14], [-3.8, 7.6, 8.3], [-1.9, 9.5, 8.3], [-1.9, 7.6, 9.45], [-3.8, 9.49, 12.05], [-3.8, 7.59, 13.2], [-1.9, 9.49, 13.2], [-1.9, 7.59, 14.35], [-3.8, 9.49, 16.82], [-3.8, 7.59, 17.97], [-1.9, 9.49, 17.97], [-1.9, 7.59, 19.12], [-3.8, 9.49, 21.59], [-3.8, 7.59, 22.74], [-1.9, 9.49, 22.74], [-1.9, 7.59, 23.89], [-3.8, 9.5, 26.4], [-3.8, 7.59, 27.54], [-1.9, 9.5, 27.54], [-1.91, 7.61, 28.71], [-0.0, 1.9, 7.14], [-0.01, 0.0, 8.3], [-5.7, 5.7, 8.3], [-5.7, 3.8, 9.45], [0.0, 1.9, 12.05], [0.0, 0.0, 13.2], [-5.7, 5.7, 13.2], [-5.7, 3.8, 14.35], [0.0, 1.9, 16.82], [0.0, 0.0, 17.97], [-5.7, 5.7, 17.97], [-5.7, 3.8, 19.12], [0.0, 1.9, 21.59], [0.0, 0.0, 22.74], [-5.7, 5.7, 22.74], [-5.7, 3.8, 23.89], [-0.01, 1.89, 26.42], [3.79, 7.59, 27.57], [-5.69, 5.69, 27.55], [-5.69, 3.8, 28.72], [-0.0, 5.7, 7.14], [-0.01, 3.8, 8.3], [1.89, 5.7, 8.3], [1.89, 3.8, 9.45], [0.0, 5.7, 12.05], [0.0, 3.8, 13.2], [1.9, 5.7, 13.2], [1.9, 3.8, 14.35], [0.0, 5.7, 16.82], [0.0, 3.8, 17.97], [1.9, 5.7, 17.97], [1.9, 3.8, 19.12], [0.0, 5.7, 21.59], [0.0, 3.8, 22.74], [1.9, 5.7, 22.74], [1.9, 3.8, 23.89], [0.0, 5.7, 26.41], [0.01, 3.79, 27.56], [1.9, 5.68, 27.55], [-5.68, 7.58, 28.71], [-3.8, 1.9, 7.14], [-0.01, 7.6, 8.3], [-1.9, 1.9, 8.3], [1.89, 7.6, 9.45], [0.0, 9.49, 12.05], [0.0, 7.59, 13.2], [-1.9, 1.9, 13.2], [1.9, 7.59, 14.35], [0.0, 9.49, 16.82], [0.0, 7.59, 17.97], [-1.9, 1.9, 17.97], [1.9, 7.59, 19.12], [0.0, 9.49, 21.59], [0.0, 7.59, 22.74], [-1.9, 1.9, 22.74], [1.9, 7.59, 23.89], [-3.79, 1.9, 26.42], [-0.01, 7.6, 27.56], [-1.9, 1.9, 27.58], [1.89, 7.58, 28.72], [-5.22, 7.16, 48.84], [-3.32, 6.21, 48.86], [-3.32, 6.21, 46.77], [-5.22, 7.16, 46.75], [-1.42, 5.26, 44.69], [-3.32, 6.21, 44.67], [-3.31, 6.21, 42.6], [-2.36, 8.11, 42.6], [-5.21, 7.16, 40.52], [-3.31, 6.21, 40.52], [-3.31, 6.21, 38.44], [-4.26, 4.31, 38.44], [-5.21, 7.16, 36.36], [-3.32, 6.21, 36.35], [-3.32, 6.21, 34.26], [-5.21, 7.16, 34.26], [-5.22, 7.16, 32.18], [-3.32, 6.2, 32.14], [-3.32, 10.95, 48.84], [-1.42, 10.01, 48.86], [-1.42, 10.01, 46.77], [-3.32, 10.95, 46.75], [0.48, 9.06, 44.69], [-1.42, 10.01, 44.67], [-1.42, 10.01, 42.6], [-4.26, 4.31, 42.6], [-3.31, 10.96, 40.52], [-1.42, 10.01, 40.52], [-1.42, 10.01, 38.44], [-2.36, 8.11, 38.44], [-3.31, 10.95, 36.36], [-1.42, 10.0, 36.36], [-1.42, 10.0, 34.27], [-3.31, 10.95, 34.27], [-3.31, 10.96, 32.21], [-1.41, 10.0, 32.17], [-4.27, 4.31, 48.84], [-2.37, 3.36, 48.86], [-2.37, 3.36, 46.77], [-4.27, 4.31, 46.75], [-0.47, 2.41, 44.69], [-2.37, 3.36, 44.67], [-2.36, 3.36, 42.6], [-1.42, 5.26, 42.6], [-4.26, 4.31, 40.52], [-2.36, 3.36, 40.52], [-2.36, 3.36, 38.44], [0.48, 9.06, 38.44], [-4.26, 4.31, 36.36], [-2.37, 3.36, 36.36], [-2.37, 3.36, 34.28], [-4.27, 4.31, 34.28], [-4.27, 4.31, 32.21], [-2.37, 3.35, 32.19], [-1.42, 5.26, 48.84], [0.48, 4.31, 48.86], [0.48, 4.31, 46.77], [-1.42, 5.26, 46.75], [-5.22, 7.16, 44.69], [0.48, 4.31, 44.67], [0.48, 4.31, 42.6], [1.43, 6.21, 42.6], [-1.42, 5.26, 40.52], [0.48, 4.31, 40.52], [0.48, 4.31, 38.44], [-0.47, 2.41, 38.44], [-1.42, 5.26, 36.36], [0.48, 4.31, 36.36], [0.48, 4.31, 34.27], [-1.42, 5.26, 34.28], [-1.42, 5.25, 32.21], [0.47, 4.31, 32.16], [-2.37, 8.11, 48.84], [-0.47, 7.16, 48.86], [-0.47, 7.16, 46.77], [-2.37, 8.11, 46.75], [1.43, 6.21, 44.69], [-0.47, 7.16, 44.67], [-0.47, 7.16, 42.6], [0.48, 9.06, 42.6], [-2.36, 8.11, 40.52], [-0.47, 7.16, 40.52], [-0.47, 7.16, 38.44], [-1.42, 5.26, 38.44], [-2.37, 8.11, 36.36], [-0.47, 7.16, 36.36], [-0.47, 7.16, 34.27], [-2.37, 8.1, 34.26], [-2.36, 8.1, 32.18], [-0.46, 7.15, 32.16], [0.48, 9.06, 48.84], [2.38, 8.11, 48.86], [2.38, 8.11, 46.77], [0.48, 9.06, 46.75], [-3.32, 10.95, 44.69], [2.38, 8.11, 44.67], [2.38, 8.11, 42.6], [-0.47, 2.41, 42.6], [0.48, 9.06, 40.52], [2.38, 8.11, 40.52], [2.38, 8.11, 38.44], [1.43, 6.21, 38.44], [0.48, 9.06, 36.36], [2.38, 8.11, 36.36], [2.39, 8.11, 34.28], [0.48, 9.05, 34.29], [0.49, 9.06, 32.23], [2.39, 8.12, 32.19], [-0.47, 2.41, 48.84], [-6.16, 5.26, 48.86], [-6.16, 5.26, 46.77], [-0.47, 2.41, 46.75], [-4.27, 4.31, 44.69], [-6.16, 5.26, 44.67], [-6.16, 5.26, 42.6], [-5.21, 7.16, 42.6], [-0.47, 2.41, 40.52], [-6.16, 5.26, 40.52], [-6.16, 5.26, 38.44], [-3.31, 10.96, 38.44], [-0.46, 2.41, 36.36], [-6.16, 5.26, 36.36], [-6.16, 5.26, 34.27], [-0.46, 2.41, 34.28], [-0.47, 2.41, 32.23], [-6.17, 5.26, 32.16], [1.43, 6.21, 48.84], [-4.27, 9.06, 48.86], [-4.27, 9.06, 46.77], [1.43, 6.21, 46.75], [-2.37, 8.11, 44.69], [-4.27, 9.06, 44.67], [-4.26, 9.06, 42.6], [-3.31, 10.96, 42.6], [1.43, 6.21, 40.52], [-4.26, 9.06, 40.52], [-4.26, 9.06, 38.44], [-5.21, 7.16, 38.44], [1.43, 6.21, 36.36], [-4.26, 9.06, 36.35], [-4.26, 9.05, 34.26], [1.44, 6.21, 34.27], [1.43, 6.22, 32.21], [-4.26, 9.06, 32.14]], "largest_force_eV_per_A": 0.079}, "notes_on_the_results": {"warnings": ["r²SCAN all but closes SnO's gap, so its edges are less sure."]}, "run_times": ["structure search with the learned potential PET-MAD and D3 (244 atoms): 585 s on 16 vCPUs (AMD EPYC).", "r²SCAN+rVV10 potentials and edges of a bulk crystal in our DFT code, 2 runs (2 to 4 atoms): 6 to 7 s each on 16 vCPUs (Intel Xeon).", "HSE06 band edges of a bulk crystal in our DFT code, 2 runs (2 to 4 atoms): 4 to 8 s each on 16 vCPUs (AMD EPYC).", "r²SCAN+rVV10 relaxation of a slab in our DFT code, 3 runs (100 to 244 atoms): 82 to 613 s each on 16 vCPUs (AMD EPYC).", "r²SCAN+rVV10 single point of a slab in our DFT code (244 atoms): 404 s on 60 vCPUs (AMD EPYC).", "r²SCAN+rVV10 single point of a slab in our DFT code, 2 runs (100 to 144 atoms): 84 to 160 s each on 16 vCPUs (AMD EPYC)."]}